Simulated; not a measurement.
{"property": "local vibrational modes of a defect", "host": "fluorite CaF₂", "formula": "CaF2", "defect": "Na on a site of Ca paired with an interstitial H", "symbol": "Na_Ca–H_i", "charge": "0", "space_group_of_the_host": "Fm-3m", "series": ["Local modes of an interstitial H paired with another defect, in fluorite CaF₂", "Local modes of Na_Ca–H_i in fluorite CaF₂, by charge", "Local modes of Na_Ca–H_i(0) across hosts"], "method": "Every value is calculated by DFT, and not measured, in the plane-wave PAW program VASP 6.6.1, and is in the meta-GGA r²SCAN unless it's under another method's name. The cell has 72 sites, on the lattice of r²SCAN in our DFT code, with one mean-value k-point, a cutoff of 500 eV and the PAW files Ca_sv_GW, F_GW_new, H_GW and Na_pv. Each run began with a rough one in PBEsol. The form and spin that it starts from were the lowest at this charge in HSE06, in a search of many sites, shapes and spins in our DFT code, on an earlier build, in which this charge is stable for some Fermi levels. That leaves out states whose carrier spreads into the host's bands. Such a search misses a lower form in about 4% of cases. r²SCAN relaxed that start, and moved each light atom (H#2 and Na#1) by ±0.02 Å along three axes. The other force constants began as the perfect supercell's in r²SCAN, with guessed springs for new bonds. Those that a local mode needs were then calculated, by further moves along it, until at least 95% of it lay along calculated moves. That analysis is by our own code. To compare methods, the screened hybrid HSE06 and the GGAs PBEsol and RPBE were each set to relax the defect in that cell, and to move it there along the highest of those modes, up to three (only the highest of a degenerate set), allowing for a small change in their shape. All keep that one lattice. Each method's own would change its values. There is no dispersion term, spin–orbit coupling, temperature or zero-point expansion of the lattice.", "lab_check": "For modes of H, r²SCAN passed a check against 43 measured lines, mostly stretches, in Si, Ge, III–V and II–VI compounds and oxides. Taking the anharmonic fundamental where one is given, it was 3.3% off on average and 12% at worst, and its changes between defects in one host were 15% off, with the right sign in all 61 that were over 3%. Ten of those stretches have only a harmonic value, which was 5% too high on average. With the same anharmonic shifts, HSE06 was about 4% off (mostly too high), PBEsol 6% (mostly too low) and RPBE 3%. For modes of heavier atoms, r²SCAN passed a check against 45 measured lines in semiconductors, with none in an oxide. It found no mode for one. Its harmonic values of the rest were 2.0% off on average and 9% at worst, and its changes between defects in one host were 8% off, with the right sign in 269 of the 270 that were over 3%. HSE06 was about 2% off, and PBEsol and RPBE 3 to 4% too low. Over both H and heavier atoms, 45 isotope shifts were 4.6% off. Most of the measured lines were read in abstracts, reviews and tables, and no mode in a gap of the host's bands was among them.", "known_error": "In 95 defects in oxides, nitrides and other crystals with wide gaps, a cell of about twice this size changed local modes by 0.5% on average and 2.6% at most, but for one that relaxed otherwise. A 2×2×2 k-mesh changed those of about 120 defects by 0.2% on average and 3% at most. Harder PAW files at 950 eV changed 115 defects' modes by 0.5% on average and 7% at most. Moving every atom changed three defects' by at most 0.2%. A mode near a band's edge can count as local in one cell and not in another, and one can be missed if it's weakly localised, above all in a gap, or if it lies mostly on a displaced neighbour. Under 1,000 cm⁻¹ HSE06's values, which come from its forces, are now and then rough. ", "definitions": "A local mode here lies outside the perfect crystal's phonon bands (over 1% above their top, or in a gap and 2.5% clear of them), and has at least 30% of its kinetic energy on the light atoms and their neighbours. The defect's other atoms may have modes of their own, which are given apart, and only where they were calculated and lie over 2% above the bands. The point group is that of the atoms within about 3 Å of the defect, to 0.05 Å. Modes that it makes degenerate are given as one, at their mean, since the cell's shape and its k-points can split them, and can lower the point group too. Wavenumbers are harmonic unless they're called anharmonic, and are for each element's commonest isotope. Whether a mode shows in infrared absorption or Raman scattering isn't calculated. A light atom's force constants and own wavenumbers are with every other atom held, along its three principal axes, and aren't lines of a spectrum. Its quartiles are those of the wavenumbers among which its kinetic energy along that axis is shared once all atoms move. Inside the host's bands these are rough, since they rest mostly on the perfect crystal's force constants, and are no sharp lines. A small v is a vacancy.", "structure_in_r²SCAN": {"shape": "One Na lies 0.37 Å from an 8-fold site of Ca, with 1 H at 2.17 Å and 8 F at 2.21 to 2.53 Å. One H lies between the sites, with 2 F at 1.13 Å. Those two atoms are 2.17 Å apart.", "point_group": "C2v", "atoms_Å": {"Na#1": "0.000 0.000 0.000", "H#2": "1.536 -0.005 1.534", "F#3": "1.609 1.122 1.597", "F#4": "1.597 -1.134 1.605", "F#5": "-1.187 -1.430 -1.193", "F#6": "-1.200 1.428 -1.209", "Ca#7": "3.169 -0.016 3.169", "F#8": "-1.106 1.387 1.624", "F#9": "1.641 1.392 -1.122", "F#10": "1.635 -1.407 -1.117", "F#11": "-1.117 -1.422 1.636"}, "largest_force_left_eV/Å": 0.009}, "electrons_in_r²SCAN": {"net_spin_μB": 0, "least_gap_within_one_spin_at_the_k_point_eV": 8.33, "energies_of_other_net_spins_above_it_unrelaxed_eV": {"2 μB": 8.36}}, "top_of_the_host's_phonon_bands_in_r²SCAN": "440 cm⁻¹, from the force constants of a perfect cell of 120 sites. Those lack the long-range field of the longest longitudinal optical waves, which may lie higher, or in a gap. Without that field a gap among the optical bands can also close, and a mode in it then isn't listed.", "local_modes": [{"r²SCAN_wavenumber_cm⁻¹": 1595, "degeneracy": 1, "lies": "263% above the host's phonon bands", "motion": "H#2 moves to and fro between F#3 and F#4, lengthening one distance as it shortens the other: an asymmetric stretch.", "shares_of_its_kinetic_energy": {"H#2": 0.96}, "moves_for_a_longest_of_1": {"H#2": "0.00 1.00 -0.01"}, "changes_of_bonds_with_those_moves": {"H#2–F#3": -1.02, "H#2–F#4": 1.02}, "direction_of_H#2's_move": "0° from a ⟨100⟩ direction", "isotopes_in_r²SCAN": [{"change": "D in place of H at H#2", "wavenumber_cm⁻¹": 1151, "shift_cm⁻¹": -444.4, "ratio_of_H's_to_D's": 1.386}], "anharmonic_in_r²SCAN": "Its curve was too short or too uneven to give its levels.", "by_method_cm⁻¹": {"r²SCAN": 1595, "HSE06": 1612, "PBEsol": 1745, "RPBE": 1651}, "methods'_range_as_%_of_their_mean": 9.1}, {"r²SCAN_wavenumber_cm⁻¹": 1522, "degeneracy": 1, "lies": "246% above the host's phonon bands", "motion": "H#2 moves across its bonds to F#3 and F#4: a bend, or wag.", "shares_of_its_kinetic_energy": {"H#2": 0.98}, "moves_for_a_longest_of_1": {"H#2": "0.71 0.00 0.71"}, "changes_of_bonds_with_those_moves": {"Na#1–H#2": 1.01, "H#2–Ca#7": -1.01}, "direction_of_H#2's_move": "0° from a ⟨110⟩ direction", "isotopes_in_r²SCAN": [{"change": "D in place of H at H#2", "wavenumber_cm⁻¹": 1086, "shift_cm⁻¹": -436.0, "ratio_of_H's_to_D's": 1.401}], "by_method_cm⁻¹": {"r²SCAN": 1522, "HSE06": 1553, "PBEsol": 1478, "RPBE": 1503}, "methods'_range_as_%_of_their_mean": 5.0}, {"r²SCAN_wavenumber_cm⁻¹": 1089, "degeneracy": 1, "lies": "148% above the host's phonon bands", "motion": "H#2 moves across its bonds to F#3 and F#4: a bend, or wag.", "shares_of_its_kinetic_energy": {"H#2": 0.95, "F#3": 0.02, "F#4": 0.02}, "moves_for_a_longest_of_1": {"H#2": "-0.71 0.01 0.71"}, "direction_of_H#2's_move": "0° from a ⟨110⟩ direction", "isotopes_in_r²SCAN": [{"change": "D in place of H at H#2", "wavenumber_cm⁻¹": 789, "shift_cm⁻¹": -299.7, "ratio_of_H's_to_D's": 1.38}], "by_method_cm⁻¹": {"r²SCAN": 1089, "HSE06": 1134, "PBEsol": 1050, "RPBE": 1077}, "methods'_range_as_%_of_their_mean": 7.7}, {"r²SCAN_wavenumber_cm⁻¹": 667, "degeneracy": 1, "lies": "52% above the host's phonon bands", "motion": "It's mostly a motion of other atoms, with under a tenth of its kinetic energy on H#2 and Na#1.", "shares_of_its_kinetic_energy": {"F#3": 0.5, "F#4": 0.5}, "moves_for_a_longest_of_1": {"H#2": "0.22 0.00 0.22", "F#3": "0.01 1.00 0.00", "F#4": "0.00 -1.00 0.01"}, "changes_of_bonds_with_those_moves": {"H#2–F#3": 0.97, "H#2–F#4": 0.98, "Na#1–H#2": 0.31, "H#2–Ca#7": -0.34, "Na#1–F#3": 0.45, "Na#1–F#4": 0.45}}], "light_atoms_in_r²SCAN": [{"atom": "H#2", "neighbours_Å": {"F#3": 1.132, "F#4": 1.132, "Na#1": 2.171, "Ca#7": 2.311}, "nearest_N_O_or_F_that_it_faces": "F#4, at 1.13 Å from it and 2.26 Å from F#3, with an angle of 170° at the H", "principal_axes": [{"axis": "0.00 -1.00 0.01", "force_constant_eV/Å²": 9.06, "own_wavenumber_cm⁻¹": 1564, "quartiles_cm⁻¹": [1600, 1600, 1600]}, {"axis": "0.71 0.00 0.71", "force_constant_eV/Å²": 8.45, "own_wavenumber_cm⁻¹": 1510, "quartiles_cm⁻¹": [1520, 1520, 1520]}, {"axis": "0.71 -0.01 -0.71", "force_constant_eV/Å²": 4.19, "own_wavenumber_cm⁻¹": 1063, "quartiles_cm⁻¹": [1090, 1090, 1090]}], "harmonic_zero_point_energy_saved_by_D_meV": 74}, {"atom": "Na#1", "neighbours_Å": {"H#2": 2.171, "F#5": 2.209, "F#6": 2.223, "F#8": 2.405, "F#9": 2.427, "F#10": 2.429, "F#11": 2.438, "F#3": 2.53, "F#4": 2.532}, "principal_axes": [{"axis": "-0.71 -0.04 -0.71", "force_constant_eV/Å²": 5.71, "own_wavenumber_cm⁻¹": 260, "quartiles_cm⁻¹": [210, 250, 280]}, {"axis": "0.05 -1.00 0.01", "force_constant_eV/Å²": 3.59, "own_wavenumber_cm⁻¹": 206, "quartiles_cm⁻¹": [130, 190, 240]}, {"axis": "-0.71 -0.03 0.71", "force_constant_eV/Å²": 2.08, "own_wavenumber_cm⁻¹": 157, "quartiles_cm⁻¹": [120, 140, 160]}]}], "bonds_by_method_Å": {"mean from H#2 to F#3 and F#4": {"r²SCAN": 1.132, "HSE06": 1.125, "PBEsol": 1.139, "RPBE": 1.137}, "H#2···F#4": {"r²SCAN": 1.132, "HSE06": 1.124, "PBEsol": 1.138, "RPBE": 1.136}, "Na#1–H#2": {"r²SCAN": 2.171, "HSE06": 2.178, "PBEsol": 2.187, "RPBE": 2.166}}, "host_crystal": {"primitive_cell_Å": ["2.7193 -2.7193 0.0000", "-2.7193 0.0000 -2.7193", "2.7193 2.7193 0.0000"], "supercell_matrices": {"72 sites": [[-2, -3, 0], [-2, -3, -3], [2, -1, 1]]}}, "run_times": ["r²SCAN relaxation, force constants and local modes, in VASP, in the small cell (73 atoms): 2,898 s on 16 vCPUs (AMD EPYC).", "HSE06 relaxation and displacements, in VASP, in the small cell (73 atoms): 2,114 s on 32 vCPUs (AMD EPYC).", "PBEsol relaxation and displacements, in VASP, in the small cell (73 atoms): 567 s on 16 vCPUs (Intel Xeon).", "RPBE relaxation and displacements, in VASP, in the small cell (73 atoms): 578 s on 16 vCPUs (AMD EPYC).", "r²SCAN single point at another spin, in VASP, in the small cell (73 atoms): 319 s on 16 vCPUs (AMD EPYC)."]}